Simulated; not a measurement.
{"title": "I dissolved in IrAl, between its sites and at its vacancies", "series": ["I in intermetallic compounds, at vacancies", "I in intermetallic compounds, between the sites", "Light impurities in IrAl, at Al vacancies", "Light impurities in IrAl, at Ir vacancies", "Light impurities in IrAl, between the sites"], "method": "Plane-wave PAW DFT in VASP 6.6.1, in a neutral periodic cell of the ideal crystal, of fixed size, with no spin–orbit coupling. The supercells have no spin, though PBEsol tested the guest's main structures for a moment. The learned potentials PET-OMat-S 1.0 and PET-MAD-S 1.6 proposed structures and shaped the optimiser's steps, and give none of the values. r²SCAN relaxed them with quicker settings: a coarse 2×2×2 k-mesh, a smearing of 0.2 eV, a cutoff of 400 eV, and softer PAW datasets, some with fewer semicore shells. Those also gave the guest's force constants, by central differences with the host held still. Its final energies are single points at 500 eV, with the recommended or harder datasets, on a 5×5×5 mesh in the coarse mesh's density (Harris's energy), extrapolated from a smearing of 0.1 eV to none. For those each structure was given any symmetry that it had within 0.1 Å, and stretched to those datasets' lattice, which was relaxed at 800 eV. r²SCAN+rVV10, PBEsol and RPBE gave single points at those structures on the coarse mesh, stretched to each one's own lattice (for r²SCAN+rVV10 only to first order, by the pressure), and take r²SCAN's correction for the mesh and its force constants. Each relaxed its own gases and elements.", "search": "Each potential relaxed the guest from starts all over the crystal and within 2.8 Å of each vacancy, and shook the lowest forms. Forms with a neighbour of another element in the vacancy, and the guest at that neighbour's site, were also sought. r²SCAN screened the unlike low ones by single points, and relaxed the likeliest. A lower form can be missed, and the guest meets no other defect or guest. Twenty random cases were searched again, harder and from another seed but with the same potentials. They gave no lower interstitial, and one trap that was 0.04 eV lower. ", "definitions": "A solution energy is that of putting one guest atom in the crystal, in the lowest form found, and is positive where that costs energy. It's static unless it has the zero-point energies, of the guest and the gas alone. At a vacancy the guest may take the empty site or lie beside it, and the removed atom joins its own pure element (face-centred cubic Al; face-centred cubic Ir), so those energies are lower in a crystal that is poor in that element, and the sites are not for one equilibrium. A binding energy is that gained when an interstitial guest meets a vacancy that is already there. A solubility is the guests per host atom in equilibrium with 1 bar of each named gas, for an ideal gas and guests that don't meet. Above about −2 it only says how far the guest's activity must fall for the solution to be dilute, and any compound that the guest forms with the host would cap it. Values at a temperature count the guest's own harmonic vibrations and its equivalent places, but not the host's vibrations, expansion, melting or changes of phase, which can be worth a decade or two. A relaxation volume is the defect's swelling of the crystal at a fixed shape: the rise in the cell's pressure times its volume, over the bulk modulus for an even scaling of the perfect crystal. A free crystal's can differ much where the crystal is anisotropic or its atoms shift under pressure, and a small one even in sign. The strain energy is roughly what the even swelling would release, and hasn't been taken off.", "known_errors": "We found no sound measurement for this sort of guest and host, so these values are unchecked. In tests, a still finer mesh moved solution and binding energies by up to 0.07 eV (6%) in eight cases, harder datasets at 600 eV by up to 0.04 eV (1%) in six, and a self-consistent density moved five solution energies by up to 0.03 eV (1%). Seventeen metals' vacancies were within 3% of a second program's. The fine mesh's own correction can be 0.6 eV (20 to 60%), so the other methods, which borrow it, aren't wholly independent. The cell's size wasn't tested. Relaxation volumes come from the coarse mesh, and were up to 12% off for five interstitials, and probably about 20% for copper's vacancy, though one doubtful test gave 50%.", "doubts": ["Some of these results are doubtful; see the notes after them."], "host": {"name": "IrAl", "structure": "CsCl type", "space_group": "Pm-3m (221)", "r²SCAN lattice constants, Å": [2.994, 2.994, 2.994], "r²SCAN bulk modulus, under a uniform stretch with no relaxation, GPa": 253, "supercell": "108 sites, about 13 Å or more from their images", "formation energy, eV per atom": {"r²SCAN": -1.07, "r²SCAN+rVV10": -1.06, "PBEsol": -0.94, "RPBE": -0.94}, "r²SCAN mean Bader charges, e": {"Ir": -2.25, "Al": 2.25}}, "forms": {"as an interstitial": {"solution energy, eV": {"from I₂ gas": {"static": {"r²SCAN": 14.37, "r²SCAN+rVV10": 14.26, "PBEsol": 13.08, "RPBE": 12.97}, "with zero-point energies": {"r²SCAN": 14.41, "r²SCAN+rVV10": 14.29, "PBEsol": 13.12, "RPBE": 13.01}}, "from HI, leaving H₂": {"static": {"r²SCAN": 14.45, "r²SCAN+rVV10": 14.32, "PBEsol": 13.17, "RPBE": 13.01}, "with zero-point energies": {"r²SCAN": 14.48, "r²SCAN+rVV10": 14.36, "PBEsol": 13.2, "RPBE": 13.05}}}, "agreement": "r²SCAN, r²SCAN+rVV10, PBEsol and RPBE put the static solution energy from I₂ gas from 12.97 to 14.37 eV, a spread of 10% of r²SCAN's value.", "log₁₀ of the solubility in this form": {"under I₂": {"100 °C": {"r²SCAN": -199.2, "r²SCAN+rVV10": -197.6, "PBEsol": -181.7, "RPBE": -180.3}, "400 °C": {"r²SCAN": -112.5, "r²SCAN+rVV10": -111.6, "PBEsol": -102.8, "RPBE": -102.0}, "800 °C": {"r²SCAN": -72.2, "r²SCAN+rVV10": -71.6, "PBEsol": -66.1, "RPBE": -65.6}}, "under HI and H₂": {"100 °C": {"r²SCAN": -200.9, "r²SCAN+rVV10": -199.1, "PBEsol": -183.5, "RPBE": -181.5}, "400 °C": {"r²SCAN": -113.6, "r²SCAN+rVV10": -112.6, "PBEsol": -104.0, "RPBE": -102.9}, "800 °C": {"r²SCAN": -73.1, "r²SCAN+rVV10": -72.5, "PBEsol": -67.0, "RPBE": -66.3}}}, "r²SCAN's lowest form": {"form": "The guest lies 1.52 Å from the nearest site, which is one of Al. Sites with no atom of their own within 0.7 Å: Al (1.5 Å from the guest), Al (1.5 Å from the guest). An atom of Al (2.3 Å from the guest) lies off the sites, or shares one. An atom of Al (2.3 Å from the guest) lies off the sites, or shares one.", "guest's nearest atoms' distances, Å": {"Al": [2.29, 2.29], "Ir": [2.45, 2.45, 2.61, 2.61]}, "guest's Bader charge, e": -0.36, "guest's Bader volume, Å³": 18.5, "quanta of the guest's vibrations, meV": [23, 24, 36], "relaxation volume, Å³": 43.2, "strain energy of the fixed cell, eV": 1.02, "atoms around the guest (x y z from it, Å)": "Al -0.33 0.00 2.27; Al -0.33 0.00 -2.27; Ir 1.57 -1.88 0.00; Ir 1.57 1.88 0.00; Ir -2.05 1.62 0.00; Ir -2.05 -1.62 0.00; Al 2.76 0.00 -1.42; Al 2.76 0.00 1.42; Al -0.26 -2.99 -1.44; Al -0.26 -2.99 1.44; Al -0.26 2.99 -1.44; Al -0.26 2.99 1.44"}}, "at the Al vacancy": {"lone vacancy's formation energy, eV": {"r²SCAN": 1.42, "r²SCAN+rVV10": 1.49, "PBEsol": 1.56, "RPBE": 1.27}, "solution energy, with the making of the vacancy, eV": {"from I₂ gas": {"static": {"r²SCAN": 8.71, "r²SCAN+rVV10": 8.47, "PBEsol": 7.24, "RPBE": 7.72}, "with zero-point energies": {"r²SCAN": 8.73, "r²SCAN+rVV10": 8.49, "PBEsol": 7.26, "RPBE": 7.74}}, "from HI, leaving H₂": {"static": {"r²SCAN": 8.79, "r²SCAN+rVV10": 8.54, "PBEsol": 7.33, "RPBE": 7.76}, "with zero-point energies": {"r²SCAN": 8.81, "r²SCAN+rVV10": 8.55, "PBEsol": 7.35, "RPBE": 7.78}}}, "binding energy, eV": {"static": {"r²SCAN": 7.08, "r²SCAN+rVV10": 7.28, "PBEsol": 7.4, "RPBE": 6.52}, "with zero-point energies": {"r²SCAN": 7.09, "r²SCAN+rVV10": 7.29, "PBEsol": 7.42, "RPBE": 6.54}}, "agreement": "r²SCAN, r²SCAN+rVV10, PBEsol and RPBE put the static binding energy from 6.52 to 7.40 eV, a spread of 12% of r²SCAN's value.", "log₁₀ of the vacancies per host atom that would trap half of the guests": {"100 °C": {"r²SCAN": -95.4, "r²SCAN+rVV10": -98.1, "PBEsol": -99.8, "RPBE": -87.9}, "400 °C": {"r²SCAN": -52.8, "r²SCAN+rVV10": -54.3, "PBEsol": -55.2, "RPBE": -48.6}, "800 °C": {"r²SCAN": -33.0, "r²SCAN+rVV10": -34.0, "PBEsol": -34.5, "RPBE": -30.4}}, "in r²SCAN": {"form": "The guest is on a site of Al, 0.0 Å from its centre.", "guest's nearest atoms' distances, Å": {"Ir": [2.72, 2.72, 2.72, 2.72, 2.72, 2.72, 2.72, 2.72], "Al": [3.01, 3.01, 3.01, 3.01, 3.1, 3.1]}, "guest's Bader charge, e": 0.3, "guest's Bader volume, Å³": 16.5, "quanta of the guest's vibrations, meV": [16, 16, 21], "relaxation volume, Å³": 15.8, "strain energy of the fixed cell, eV": 0.14, "atoms around the guest (x y z from it, Å)": "Ir 1.53 -1.53 -1.64; Ir -1.53 1.53 -1.64; Ir 1.53 1.53 1.64; Ir -1.53 -1.53 -1.64; Ir 1.53 -1.53 1.64; Ir -1.53 1.53 1.64; Ir -1.53 -1.53 1.64; Ir 1.53 1.53 -1.64; Al -3.01 0.00 0.00; Al 0.00 -3.01 0.00; Al 3.01 0.00 0.00; Al 0.00 3.01 0.00; Al 0.00 0.00 3.10; Al 0.00 0.00 -3.10"}}, "at the Ir vacancy": {"lone vacancy's formation energy, eV": {"r²SCAN": 0.67, "r²SCAN+rVV10": 0.73, "PBEsol": 0.66, "RPBE": 0.59}, "solution energy, with the making of the vacancy, eV": {"from I₂ gas": {"static": {"r²SCAN": 8.7, "r²SCAN+rVV10": 8.46, "PBEsol": 7.31, "RPBE": 7.81}, "with zero-point energies": {"r²SCAN": 8.72, "r²SCAN+rVV10": 8.48, "PBEsol": 7.33, "RPBE": 7.83}}, "from HI, leaving H₂": {"static": {"r²SCAN": 8.78, "r²SCAN+rVV10": 8.52, "PBEsol": 7.4, "RPBE": 7.85}, "with zero-point energies": {"r²SCAN": 8.79, "r²SCAN+rVV10": 8.54, "PBEsol": 7.41, "RPBE": 7.87}}}, "binding energy, eV": {"static": {"r²SCAN": 6.35, "r²SCAN+rVV10": 6.53, "PBEsol": 6.43, "RPBE": 5.76}, "with zero-point energies": {"r²SCAN": 6.36, "r²SCAN+rVV10": 6.54, "PBEsol": 6.44, "RPBE": 5.77}}, "agreement": "r²SCAN, r²SCAN+rVV10, PBEsol and RPBE put the static binding energy from 5.76 to 6.53 eV, a spread of 12% of r²SCAN's value.", "log₁₀ of the vacancies per host atom that would trap half of the guests": {"100 °C": {"r²SCAN": -85.5, "r²SCAN+rVV10": -88.0, "PBEsol": -86.7, "RPBE": -77.6}, "400 °C": {"r²SCAN": -47.3, "r²SCAN+rVV10": -48.7, "PBEsol": -47.9, "RPBE": -42.9}, "800 °C": {"r²SCAN": -29.6, "r²SCAN+rVV10": -30.5, "PBEsol": -30.0, "RPBE": -26.8}}, "in r²SCAN": {"form": "The guest is on a site of Ir, 0.0 Å from its centre.", "guest's nearest atoms' distances, Å": {"Al": [2.74, 2.74, 2.74, 2.74, 2.74, 2.74, 2.74, 2.74], "Ir": [3.02, 3.02, 3.02, 3.02, 3.02, 3.02]}, "guest's Bader charge, e": -0.76, "guest's Bader volume, Å³": 21.8, "quanta of the guest's vibrations, meV": [17, 17, 17], "relaxation volume, Å³": 15.9, "strain energy of the fixed cell, eV": 0.14, "atoms around the guest (x y z from it, Å)": "Al -1.58 1.58 1.58; Al 1.58 -1.58 1.58; Al -1.58 -1.58 -1.58; Al -1.58 -1.58 1.58; Al 1.58 1.58 -1.58; Al 1.58 1.58 1.58; Al -1.58 1.58 -1.58; Al 1.58 -1.58 -1.58; Ir 0.00 0.00 3.02; Ir -3.02 0.00 0.00; Ir 0.00 -3.02 0.00; Ir 3.02 0.00 0.00; Ir 0.00 0.00 -3.02; Ir 0.00 3.02 0.00"}}}, "notes_on_the_results": {"doubts": ["In r²SCAN, vacancies of all its elements, in the crystal's own proportions, cost only -0.02 eV each. So the real crystal is probably full of them, and the ideal one may describe it poorly.", "The fixed cell holds 1.02 eV of strain with the lowest interstitial, and in a larger one its energy would probably be lower by half of that or more."]}, "run_times": ["a perfect crystal, relaxed in r²SCAN in VASP, 4 runs (1 to 2 atoms): 28 to 86 s each on 32 vCPUs (AMD EPYC, Intel Xeon).", "a perfect crystal, relaxed in PBEsol in VASP, 3 runs (1 to 2 atoms): 27 to 42 s each on 32 vCPUs (AMD EPYC).", "a perfect crystal, relaxed in RPBE in VASP, 3 runs (1 to 2 atoms): 27 to 52 s each on 32 vCPUs (AMD EPYC).", "a perfect crystal, relaxed in r²SCAN+rVV10 in VASP, 3 runs (1 to 2 atoms): 52 to 92 s each on 32 vCPUs (AMD EPYC, Intel Xeon).", "a reference gas, relaxed in r²SCAN in VASP, with its vibrations, 3 runs (2 atoms): 191 to 381 s each on 16 vCPUs (AMD EPYC, Intel Xeon).", "a reference gas, relaxed in PBEsol in VASP, with its vibrations, 3 runs (2 atoms): 65 to 195 s each on 16 vCPUs (AMD EPYC).", "a reference gas, relaxed in RPBE in VASP, with its vibrations, 3 runs (2 atoms): 65 to 102 s each on 16 vCPUs (AMD EPYC).", "a reference gas, relaxed in r²SCAN+rVV10 in VASP, with its vibrations, 3 runs (2 atoms): 435 to 550 s each on 16 vCPUs (AMD EPYC, Intel Xeon).", "single points in r²SCAN and r²SCAN+rVV10 in VASP, with Bader charges by critic2, and r²SCAN's levels on the fine mesh, 9 runs (107 to 109 atoms): 1,834 to 7,514 s each on 32 vCPUs (AMD EPYC, Intel Xeon).", "a PBEsol single point in VASP, on the coarse mesh, 9 runs (107 to 109 atoms): 471 to 714 s each on 16 vCPUs (AMD EPYC, Intel Xeon).", "a RPBE single point in VASP, on the coarse mesh, 9 runs (107 to 109 atoms): 338 to 874 s each on 16 vCPUs (AMD EPYC, Intel Xeon).", "a search for forms and paths with the learned potential PET-OMat-S 1.0, which only proposes structures (109 atoms): 494 s on 8 vCPUs (Intel Xeon).", "a search for forms and paths with the learned potential PET-MAD-S 1.6, which only proposes structures (109 atoms): 673 s on 8 vCPUs (AMD EPYC).", "the choice of the next runs, with any further paths from the learned potential PET-OMat-S 1.0, 6 runs: 2 to 38 s each on 4 vCPUs (AMD EPYC, Intel Xeon).", "a r²SCAN single point in VASP, to screen a proposed structure, 31 runs (107 to 109 atoms): 354 to 1,225 s each on 16 vCPUs (AMD EPYC, Intel Xeon).", "a r²SCAN relaxation in VASP, with the guest's force constants, 3 runs (108 to 109 atoms): 1,331 to 3,984 s each on 32 vCPUs (AMD EPYC).", "a r²SCAN search for a saddle in VASP, with the guest's force constants and a descent to its ends, 3 runs (109 atoms): 2,405 to 7,561 s each on 32 vCPUs (AMD EPYC, Intel Xeon).", "PBEsol single points in VASP, with and without spin, 4 runs (108 to 109 atoms): 1,285 to 1,882 s each on 16 vCPUs (AMD EPYC, Intel Xeon).", "a search for single sites' forms with the learned potential PET-MAD-S 1.6, which only proposes structures, 2 runs (107 atoms): 294 to 433 s each on 4 vCPUs (AMD EPYC).", "a search for single sites' forms with the learned potential PET-OMat-S 1.0, which only proposes structures, 2 runs (107 atoms): 166 to 245 s each on 4 vCPUs (AMD EPYC).", "a r²SCAN relaxation in VASP, 2 runs (107 atoms): 640 to 984 s each on 32 vCPUs (AMD EPYC).", "a search for the guest's forms at a vacancy with the learned potential PET-OMat-S 1.0, which only proposes structures, 4 runs (108 atoms): 79 to 150 s each on 8 vCPUs (AMD EPYC, Intel Xeon).", "a search for the guest's forms at a vacancy with the learned potential PET-MAD-S 1.6, which only proposes structures, 2 runs (108 atoms): 135 to 187 s each on 8 vCPUs (AMD EPYC, Intel Xeon)."]}